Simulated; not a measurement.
{"title": "Electromigration barriers: the Si vacancy in Hf2Si", "crystal": {"formula": "Hf2Si", "structure": "CuAl2 type", "space group": "I4/mcm (140)", "r²SCAN conventional cell's edges in Å, and its angles": [6.557, 6.557, 5.171, 90.0, 90.0, 90.0]}, "method": "Plane-wave PAW DFT in our DFT code, in a periodic cell of 96 sites, at the perfect crystal's lattice at 0 K, with no spin–orbit coupling or zero-point energy. The learned potential PET-MAD proposed the starting structures, and gives none of the values. Structures and vibrations are r²SCAN's, without spin, with 0.25 eV of Gaussian smearing and k-points about 0.24 Å⁻¹ apart. Energies are single points on an interpolated mesh that is three times as fine, extrapolated from 0.15 eV of smearing to none, each with a search for lower electronic and magnetic states at 0.34 Å⁻¹. PBEsol and RPBE take those structures, scaled to their own volumes of the crystal. The smooth cutoff's middle is 360 eV in r²SCAN and 360 eV in the others. Each energy is corrected to zero pressure, by r²SCAN's stress and bulk modulus.", "lab_check": "This method missed its lab check. The main method differed from the measured values of 12 energies of vacancies' formation and migration by 12% on average; 5 elements' activation energies of self-diffusion by 3% on average; 5 elements' diffusion coefficients at high temperatures by a factor of 6.9 on average (all too low); 7 tracers' activation energies in compounds by 27% on average (5 too high); and 4 tracers' diffusion coefficients in compounds by a factor of 110 on average (all too low). Those are in Al, Co, Cu, Mo, MoSi2, Ni2Si, Ni3Al, NiAl, TiAl and W, and we found no firm value for Ru, Rh or Ir. Only the compounds' tracers were outside our limits. Compounds were taken as exactly stoichiometric, though a slight excess of one element can move their energies by more than these misses.", "our_tests": "In r²SCAN, in five or six crystals of high symmetry, cells of over twice the size moved 24 single defects' formation energies by 2% on average (0.13 eV at most), and 10 vacancies' barriers by 2% (0.08 eV). One of those cells' 9 searches for an interstitial missed its lowest form, by 0.2 eV. Denser k-points moved such energies by under 1% on average, and prefactors by up to threefold. A second search, on another potential, repeated 20 of 20 defects' barriers, and VASP's single points differed on 13 by under 1% on average (0.04 eV at most). A search can still miss a lower form or route. ", "about": "As this defect travels it carries 1 Si atom the other way. A migration barrier is the highest saddle of the lowest route found on which the defect advances without end, over the lowest form that has the same atoms, which needn't lie on that route. How much it carries depends on its number too, so the activation energy adds its formation energy, with atoms taken from or given to the bulk. That is an effective energy at 300 °C, with the chemical potentials that the bulk's single defects set at the exact composition. Rates are from classical harmonic transition-state theory, with the forms in equilibrium with each other, and are poor for barriers under about 0.15 eV. All methods use r²SCAN's vibrations of all the free atoms, in which any mode under 1.0 THz counts as that, but for a saddle's unstable one. Diffusion is that of a walk on the listed hops. A hop with no prefactor of its own takes that of r²SCAN's limiting one, and a form with no vibrations of its own takes the entropy of r²SCAN's lowest. The walk's count of parallel paths can be threefold off. The temperatures stand for a working chip, an accelerated test and the hottest step in making its wiring, at zero pressure. The current's force isn't calculated here. Lengths are in Å, volumes in Å³, charges in e and moments in μB. Bader charges are rough, and are left out where the program found their basins unstable.", "search": {"about": "The potential tried hops of near atoms of either element into an empty site, and of two in a chain where one alone fell back. The defect had to stay within about 5 Å across, with at most three further misplaced atoms or empty sites. It sought no saddle over 7 eV. r²SCAN screened the likely hops by single points, and refined the lowest routes by climbing-image elastic bands.", "on the potential": {"forms": 6, "elastic bands": 12}, "in r²SCAN": {"single points": 7, "relaxations": 1, "elastic bands": 4}}, "effective formation energy of its lowest form, eV": {"r²SCAN": 2.7, "PBEsol": 2.58, "RPBE": 2.45, "spread": "0.26 eV, or 10% of their mean size"}, "supercell": [[0.0, 13.1143, 0.0], [-13.1143, 0.0, 0.0], [-6.5571, 6.5571, 10.3427]], "perfect crystal, in r²SCAN": {"Si": {}, "Hf": {}}, "forms, with energies over each method's lowest": [{"form": 1, "energy, eV": {"r²SCAN": 0.0, "PBEsol": 0.0, "RPBE": 0.0}, "in r²SCAN": {"parts": [{"part": "Si vacancy", "neighbours": {"Si": "2 at 2.62", "Hf": "8 at 2.78"}, "neighbours in the perfect cell": {"Si": "2 at 2.59", "Hf": "8 at 2.79"}}], "structure": {"elements, in order": "Si31Hf64", "positions": [[-6.5572, 13.1143, 3.9137], [-13.1143, 13.1142, 1.2929], [-13.1143, 13.1143, 3.8759], [-9.8313, 3.2748, 3.8746], [-9.8349, 16.3936, 6.4642], [-6.5571, 6.5571, 1.2929], [-6.5571, 6.5571, 3.8759], [-3.2823, 3.2742, 3.8746], [-16.392, 16.392, 6.4642], [-13.1143, 6.5571, 1.2929], [-13.1143, 6.5571, 3.8685], [-13.1143, 6.5571, 6.4735], [-13.1143, 6.5571, 9.0148], [-9.8319, 9.8401, 3.8746], [-9.8365, 9.8365, 6.4642], [-6.5571, 6.5571, 6.4642], [-6.5571, 6.5571, 9.0525], [-3.283, 9.8395, 3.8745], [-16.3936, 9.8349, 6.4642], [-16.3891, 9.8313, 9.0538], [-9.824, 3.2668, 1.2929], [-13.1143, 13.1142, 6.4642], [-13.1143, 13.1143, 9.0525], [-9.84, 9.832, 9.0538], [-3.2903, 3.2669, 1.2929], [-6.5571, 13.1143, 6.4549], [-6.5571, 13.1142, 9.0599], [-16.3885, 16.3966, 9.0538], [-9.824, 9.8474, 1.2928], [-9.8394, 16.3972, 9.0538], [-3.2903, 9.8474, 1.2929], [-5.5318, 2.2228, -0.0205], [-7.5825, 2.2228, 2.6062], [-4.3343, 14.1396, 2.6063], [-2.2682, 1.0152, 0.0002], [-12.0842, 2.2498, 0.0023], [-14.1443, 2.2498, 2.5835], [-10.846, 14.1294, 2.5855], [-8.7799, 1.0253, -0.0204], [-8.807, 5.527, 2.5834], [-10.8624, 5.531, 5.1591], [-7.5865, 4.3047, 5.1661], [-5.542, 4.2889, 2.5855], [-5.542, 8.8254, 0.0003], [-7.5723, 8.8254, 2.5855], [-4.3073, 7.5872, 2.5834], [-2.2542, 7.5877, 0.0021], [-2.2542, 5.5266, 2.5837], [-4.3076, 5.5273, 5.1682], [-14.1404, 4.3052, 5.1591], [-12.0837, 4.3029, 2.5836], [-12.0837, 8.8113, 0.002], [-14.1448, 8.8113, 2.5836], [-10.8601, 7.5876, 2.5837], [-8.8069, 7.5872, 0.0022], [-12.0882, 8.809, 5.1591], [-14.1414, 8.8115, 7.7477], [-10.8598, 7.5842, 7.7478], [-8.8067, 7.5869, 5.1682], [-8.78, 12.0889, 2.6062], [-10.8619, 12.0848, 5.1661], [-7.5843, 10.8599, 5.1807], [-5.5318, 10.8916, 2.6061], [-5.5277, 8.8096, 5.1661], [-7.5869, 8.8067, 7.7602], [-17.419, 7.5865, 7.7622], [-15.3662, 7.5832, 5.1591], [-2.2682, 12.0991, 2.5854], [-4.3027, 12.0872, 5.1807], [-14.144, 10.8647, 5.1683], [-12.0842, 10.8644, 2.5835], [-15.3638, 12.0844, 7.7601], [-10.8601, 5.5266, 0.0021], [-7.5723, 4.2888, 0.0003], [-12.0849, 10.8618, 7.7624], [-12.0845, 15.3638, 5.1683], [-14.1436, 15.3667, 7.7623], [-10.8647, 14.1441, 7.7601], [-8.8116, 14.1414, 5.1807], [-8.809, 12.0882, 7.7693], [-4.3073, 5.527, 0.0023], [-1.0305, 4.3029, 0.0021], [-5.531, 10.8624, 7.7692], [-5.53, 15.3687, 5.1806], [-7.5832, 15.3662, 7.7692], [-17.4195, 14.1403, 7.7693], [-15.3666, 14.1437, 5.1661], [-15.3687, 5.53, 7.7478], [-10.846, 12.0991, 0.0002], [-7.5825, 10.8914, -0.0205], [-12.0871, 17.417, 7.7477], [-8.8095, 5.5277, 7.7622], [-4.3343, 12.089, -0.0205], [-1.0301, 10.8644, 0.0023], [-5.5273, 17.4219, 7.7602]]}}}], "hops, with energies likewise": [{"hop": 1, "from form": 1, "to form": 1, "moves": ["Si goes 2.66 Å along about ⟨001⟩, from Si's site to Si's site"], "saddle, eV": {"r²SCAN": 1.68, "PBEsol": 1.64, "RPBE": 1.54}, "r²SCAN Vineyard prefactor from form 1, THz": 24.0}, {"hop": 2, "from form": 1, "to form": 1, "moves": ["Si goes 4.6 Å along about ⟨1-10⟩, from Si's site to Si's site"], "saddle, eV": {"r²SCAN": 6.42, "PBEsol": 6.37, "RPBE": 5.91}, "r²SCAN Vineyard prefactor from form 1, THz": 39.0}], "directions": {"in the basal plane": {"the hops in one period of r²SCAN's route, each in some orientation and sense": [2, 1], "limiting hop": {"r²SCAN": 2, "PBEsol": 2, "RPBE": 2}, "migration barrier, eV": {"r²SCAN": 6.42, "PBEsol": 6.37, "RPBE": 5.91, "spread": "0.51 eV, or 8% of their mean size"}, "activation energy, with its formation, eV": {"r²SCAN": 9.13, "PBEsol": 8.95, "RPBE": 8.36, "spread": "0.76 eV, or 9% of their mean size"}, "r²SCAN migration volume": 19.9, "rates": {"r²SCAN unstable mode, i THz": 1.6, "r²SCAN Vineyard prefactor from form 1, in the fixed cell, THz": 39.0, "prefactor with thermal expansion, as used, THz": 4600.0, "log10 of the passages over one such saddle each way, per second, over the number of defects in the lowest form": {"100 °C": {"r²SCAN": -71.1, "PBEsol": -70.4, "RPBE": -64.2, "spread": 6.9}, "300 °C": {"r²SCAN": -40.8, "PBEsol": -40.4, "RPBE": -36.3, "spread": 4.5}, "400 °C": {"r²SCAN": -32.4, "PBEsol": -32.0, "RPBE": -28.6, "spread": 3.8}}}, "log10 of the defect's own diffusion coefficient at 300 °C, in cm²/s": {"r²SCAN": -55.5, "PBEsol": -55.0, "RPBE": -51.0}, "limiting saddle, in r²SCAN": {"moving atoms": [{"element": "Si", "off the straight line": 1.53, "neighbours": {"Hf": "1 at 2.29, 2 at 2.41, 1 at 2.59, 1 at 2.63"}}], "structure": {"elements, in order": "Si31Hf64", "positions": [[-6.542, 12.9905, 3.9951], [-13.1194, 13.1168, 1.2951], [-13.1426, 13.1169, 3.8623], [-9.9594, 3.2936, 3.995], [-9.8874, 16.4017, 6.4953], [-6.5667, 6.5268, 1.2784], [-6.5748, 6.5153, 3.8526], [-3.3205, 3.2609, 3.8526], [-16.4048, 16.3998, 6.4683], [-13.1105, 6.5396, 1.2935], [-13.1253, 6.5445, 3.8575], [-13.1332, 6.5498, 6.4622], [-13.1254, 6.5634, 9.0234], [-9.8331, 9.8074, 3.8623], [-9.8207, 9.8107, 6.4387], [-6.5502, 6.5452, 6.4683], [-6.553, 6.5536, 9.064], [-3.2912, 9.8247, 3.8575], [-16.4001, 9.8168, 6.4622], [-16.3865, 9.8246, 9.0234], [-7.1147, 2.7211, 1.2219], [-13.1393, 13.1293, 6.4386], [-13.093, 13.1913, 8.9777], [-9.7587, 9.857, 8.9778], [-3.309, 3.269, 1.2784], [-6.5483, 13.0625, 6.4953], [-6.5558, 13.0936, 9.072], [-16.3964, 16.397, 9.064], [-9.8332, 9.8306, 1.2951], [-9.8564, 16.3941, 9.072], [-3.296, 9.8395, 1.2935], [-5.3194, 2.2063, -0.3012], [-7.8308, 2.0048, 3.274], [-4.4678, 14.1558, 2.562], [-2.2671, 1.0141, -0.0071], [-12.0669, 2.247, -0.0071], [-14.1607, 2.2535, 2.5712], [-10.884, 14.139, 2.6245], [-8.7721, 1.0636, 0.0348], [-8.7942, 5.368, 2.562], [-10.8918, 5.5344, 5.1825], [-7.6041, 4.3187, 5.2404], [-5.5626, 4.2731, 2.6045], [-5.5491, 8.827, 0.0149], [-7.5822, 8.7893, 2.5712], [-4.321, 7.5717, 2.5692], [-2.2574, 7.5783, 0.0148], [-2.264, 5.5147, 2.5691], [-4.3165, 5.5192, 5.1659], [-14.1701, 4.312, 5.1483], [-12.0999, 4.291, 2.5936], [-12.0894, 8.7966, 0.0102], [-14.1505, 8.7994, 2.5756], [-10.8451, 7.5351, 2.5708], [-8.8216, 7.5686, -0.0071], [-12.0934, 8.7939, 5.1314], [-14.1316, 8.8184, 7.7077], [-10.8306, 7.557, 7.6815], [-8.7991, 7.5532, 5.1428], [-8.811, 12.0659, 2.6245], [-10.9134, 12.0366, 5.1511], [-7.5863, 10.8052, 5.2017], [-5.5446, 10.8501, 2.5936], [-5.5237, 8.7798, 5.1483], [-7.5629, 8.7794, 7.7432], [-17.4212, 7.5766, 7.7534], [-15.3723, 7.5777, 5.1467], [-2.3006, 12.1049, 2.5708], [-4.3013, 12.0581, 5.1826], [-14.1561, 10.8566, 5.1314], [-12.0926, 10.8574, 2.5805], [-15.3929, 12.1194, 7.6815], [-10.8729, 5.4977, -0.0176], [-7.6294, 4.5164, -0.3012], [-12.0656, 10.8844, 7.7097], [-12.1447, 15.3637, 5.2016], [-14.1706, 15.3871, 7.7432], [-10.876, 14.1512, 7.7713], [-8.9145, 14.0355, 5.3776], [-8.7988, 12.0739, 7.7713], [-4.3131, 5.5226, -0.0492], [-1.0087, 4.2866, 0.0149], [-5.5262, 10.8345, 7.7683], [-5.517, 15.3459, 5.2404], [-7.5922, 15.3578, 7.7956], [-17.4416, 14.1465, 7.7709], [-15.3967, 14.1509, 5.1428], [-15.3734, 5.5288, 7.7534], [-10.8443, 12.1057, 0.0172], [-7.5887, 10.8831, -0.0071], [-12.1155, 17.4237, 7.7683], [-8.8034, 5.5084, 7.7709], [-4.3381, 12.077, -0.0176], [-1.0391, 10.8606, 0.0102], [-5.5339, 17.416, 7.7775]]}}}, "along c": {"the hops in one period of r²SCAN's route, each in some orientation and sense": [1, 1], "limiting hop": {"r²SCAN": 1, "PBEsol": 1, "RPBE": 1}, "migration barrier, eV": {"r²SCAN": 1.68, "PBEsol": 1.64, "RPBE": 1.54, "spread": "0.14 eV, or 9% of their mean size"}, "activation energy, with its formation, eV": {"r²SCAN": 4.38, "PBEsol": 4.22, "RPBE": 3.99, "spread": "0.39 eV, or 9% of their mean size"}, "r²SCAN migration volume": 3.3, "rates": {"r²SCAN unstable mode, i THz": 5.6, "r²SCAN Vineyard prefactor from form 1, in the fixed cell, THz": 24.0, "prefactor with thermal expansion, as used, THz": 54.0, "log10 of the passages over one such saddle each way, per second, over the number of defects in the lowest form": {"100 °C": {"r²SCAN": -8.9, "PBEsol": -8.4, "RPBE": -7.1, "spread": 1.8}, "300 °C": {"r²SCAN": -1.0, "PBEsol": -0.7, "RPBE": 0.2, "spread": 1.2}, "400 °C": {"r²SCAN": 1.2, "PBEsol": 1.5, "RPBE": 2.2, "spread": 1.0}}}, "log10 of the defect's own diffusion coefficient at 300 °C, in cm²/s": {"r²SCAN": -16.2, "PBEsol": -15.8, "RPBE": -15.0}, "limiting saddle, in r²SCAN": {"moving atoms": [{"element": "Si", "off the straight line": 0.0, "neighbours": {"Hf": "4 at 2.63"}}], "structure": {"elements, in order": "Si31Hf64", "positions": [[-6.5571, 13.1143, 2.5857], [-13.1143, 13.1143, 1.2836], [-13.1143, 13.1143, 3.8877], [-9.8618, 3.2933, 3.8901], [-9.8349, 16.3891, 6.4538], [-6.5571, 6.5571, 1.2836], [-6.5571, 6.5571, 3.8877], [-3.2638, 3.3047, 3.8902], [-16.3965, 16.3921, 6.4538], [-13.1143, 6.5571, 1.2855], [-13.1143, 6.5571, 3.8858], [-13.1143, 6.5571, 6.4945], [-13.1143, 6.5572, 9.0551], [-9.8504, 9.8096, 3.8902], [-9.832, 9.8365, 6.4538], [-6.5571, 6.5571, 6.466], [-6.5571, 6.5571, 9.048], [-3.2524, 9.821, 3.8902], [-16.3936, 9.8394, 6.4538], [-16.3921, 9.832, 9.0602], [-9.8618, 3.2933, 1.2812], [-13.1143, 13.1143, 6.466], [-13.1143, 13.1143, 9.048], [-9.8394, 9.8349, 9.0602], [-3.2638, 3.3047, 1.2812], [-6.5571, 13.1143, 6.4589], [-6.5571, 13.1143, 9.0195], [-16.3891, 16.3936, 9.0602], [-9.8504, 9.8096, 1.2812], [-9.8365, 16.3966, 9.0602], [-3.2525, 9.821, 1.2812], [-5.5356, 2.2201, 0.0368], [-7.6342, 2.3956, 2.5856], [-4.1614, 14.1913, 2.5857], [-2.2616, 1.0188, 0.0065], [-12.0933, 2.2559, -0.0058], [-14.1391, 2.2548, 2.5856], [-10.8926, 14.1618, 2.5857], [-8.7773, 1.0215, 0.0368], [-8.8119, 5.5323, 2.5857], [-10.8754, 5.5353, 5.181], [-7.5759, 4.2955, 5.1648], [-5.5096, 4.3355, 2.5857], [-5.5383, 8.8187, 0.0065], [-7.6046, 8.7788, 2.5856], [-4.3023, 7.5819, 2.5856], [-2.2389, 7.5789, -0.0097], [-2.2435, 5.5374, 2.5857], [-4.3012, 5.5361, 5.1771], [-14.1361, 4.3182, 5.181], [-12.0946, 4.3136, 2.5857], [-12.0925, 8.796, -0.0097], [-14.134, 8.8007, 2.5856], [-10.8708, 7.5769, 2.5857], [-8.8131, 7.5782, -0.0058], [-12.0925, 8.796, 5.181], [-14.1445, 8.8096, 7.7645], [-10.8619, 7.5873, 7.7645], [-8.8131, 7.5782, 5.1771], [-8.9528, 12.0372, 2.5856], [-10.8527, 12.0955, 5.1648], [-7.5787, 10.8942, 5.1345], [-5.4801, 10.7186, 2.5857], [-5.5383, 8.8187, 5.1648], [-7.5891, 8.8137, 7.7502], [-17.4149, 7.5891, 7.7638], [-15.3532, 7.5789, 5.181], [-2.2216, 12.0667, 2.5856], [-4.3371, 12.0927, 5.1345], [-14.1353, 10.8583, 5.1771], [-12.0895, 10.8595, 2.5857], [-15.3708, 12.0823, 7.7502], [-10.8754, 5.5353, -0.0097], [-7.576, 4.2955, 0.0065], [-12.0823, 10.8578, 7.7638], [-12.0932, 15.3702, 5.1771], [-14.1462, 15.3708, 7.7638], [-10.8577, 14.1462, 7.7502], [-8.7772, 14.1358, 5.1345], [-8.8095, 12.0841, 7.7495], [-4.3012, 5.5361, -0.0058], [-1.0218, 4.3182, -0.0097], [-5.5269, 10.8619, 7.7495], [-5.5356, 15.3343, 5.1345], [-7.5873, 15.3667, 7.7495], [-17.419, 14.1445, 7.7495], [-15.3759, 14.1331, 5.1648], [-15.3667, 5.5269, 7.7645], [-10.8527, 12.0955, 0.0065], [-7.5787, 10.8942, 0.0368], [-12.0841, 17.419, 7.7645], [-8.8137, 5.5252, 7.7638], [-4.3371, 12.0928, 0.0368], [-1.021, 10.8583, -0.0058], [-5.5252, 17.4149, 7.7502]]}}}}, "for reference, copper's vacancy, calculated alike": {"migration barrier, eV": {"r²SCAN": 0.81, "PBEsol": 0.82, "RPBE": 0.69}, "activation energy, with its formation, eV": {"r²SCAN": 1.96, "PBEsol": 2.07, "RPBE": 1.68}}, "doubts": ["Some of these results are doubtful; see the notes after them."], "notes_on_the_results": {"doubts": ["The potential's search left paths untried or unsettled that might be lower in the basal plane."]}, "run_times": ["r²SCAN relaxation of the crystal, and its stresses in each functional, in our DFT code (6 atoms): 113 s on 16 vCPUs (AMD EPYC).", "r²SCAN relaxation in our DFT code, 2 runs (95 to 96 atoms): 17 to 128 s each on 16 vCPUs (AMD EPYC).", "r²SCAN single point, with a search for lower electronic states, in our DFT code (96 atoms): 505 s on 16 vCPUs (AMD EPYC).", "PBEsol single point, with a search for lower electronic states, in our DFT code (96 atoms): 305 s on 16 vCPUs (AMD EPYC).", "RPBE single point, with a search for lower electronic states, in our DFT code (96 atoms): 303 s on 16 vCPUs (AMD EPYC).", "r²SCAN vibrations in our DFT code, 5 runs (95 to 96 atoms): 15 to 443 s each on one H200.", "search for forms and paths on a learned potential (95 atoms): 197 s on 16 vCPUs (Intel Xeon).", "r²SCAN single points on proposed structures in our DFT code, 2 runs (95 atoms): 75 to 251 s each on 16 vCPUs (AMD EPYC).", "r²SCAN climbing-image elastic band in our DFT code, 4 runs (95 atoms): 26 to 53 s each on one H200.", "r²SCAN single point, with a search for lower electronic states, in our DFT code, 3 runs (95 atoms): 24 to 25 s each on one H200.", "PBEsol single point, with a search for lower electronic states, in our DFT code, 3 runs (95 atoms): 19 to 28 s each on one H200.", "RPBE single point, with a search for lower electronic states, in our DFT code, 3 runs (95 atoms): 17 to 21 s each on one H200."]}